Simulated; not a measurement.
{"title": "Electromigration through the bulk of TaSi2: activation energies and diffusion coefficients", "crystal": {"formula": "TaSi2", "structure": "C40", "space group": "P6_222 (180)", "r²SCAN conventional cell's edges in Å, and its angles": [4.777, 4.777, 6.557, 90.0, 90.0, 120.0]}, "method": "Plane-wave PAW DFT in our DFT code, in a periodic cell of 162 sites, at the perfect crystal's lattice at 0 K, with no spin–orbit coupling or zero-point energy. The learned potential PET-MAD proposed the starting structures, and gives none of the values. Structures and vibrations are r²SCAN's, without spin, with 0.25 eV of Gaussian smearing and k-points about 0.25 Å⁻¹ apart. Energies are single points on an interpolated mesh that is three times as fine, extrapolated from 0.15 eV of smearing to none, each with a search for lower electronic and magnetic states at 0.25 Å⁻¹. PBEsol and RPBE take those structures, scaled to their own volumes of the crystal. The smooth cutoff's middle is 360 eV in r²SCAN and 360 eV in the others. Each energy is corrected to zero pressure, by r²SCAN's stress and bulk modulus. Saddles are from climbing-image elastic bands, and each carrier counts only the lowest routes that were found.", "lab_check": "This method missed its lab check. The main method differed from the measured values of 12 energies of vacancies' formation and migration by 12% on average; 5 elements' activation energies of self-diffusion by 3% on average; 5 elements' diffusion coefficients at high temperatures by a factor of 6.9 on average (all too low); 7 tracers' activation energies in compounds by 27% on average (5 too high); and 4 tracers' diffusion coefficients in compounds by a factor of 110 on average (all too low). Those are in Al, Co, Cu, Mo, MoSi2, Ni2Si, Ni3Al, NiAl, TiAl and W, and we found no firm value for Ru, Rh or Ir. Only the compounds' tracers were outside our limits. Compounds were taken as exactly stoichiometric, though a slight excess of one element can move their energies by more than these misses.", "our_tests": "In r²SCAN, in five or six crystals of high symmetry, cells of over twice the size moved 24 single defects' formation energies by 2% on average (0.13 eV at most), and 10 vacancies' barriers by 2% (0.08 eV). One of those cells' 9 searches for an interstitial missed its lowest form, by 0.2 eV. Denser k-points moved such energies by under 1% on average, and prefactors by up to threefold. A second search, on another potential, repeated 20 of 20 defects' barriers, and VASP's single points differed on 13 by under 1% on average (0.04 eV at most). A search can still miss a lower form or route. ", "about": "A current moves atoms by biasing their diffusion, and this gives that diffusion through the bulk, from the listed carriers alone. Their walks' count of parallel paths can be threefold off. A narrow line's surfaces and boundaries are usually faster. An activation energy is the slope of an Arrhenius plot at 300 °C, and includes the carrier's formation. An element's D is its drift speed under a unit force on its atoms, times kT. It counts only net transport. Cycles that swap like atoms add nothing to it, so a tracer can diffuse many times faster, with a lower activation energy. The faster element's drift first changes the composition, while a void needs whole formula units to leave, whose D is that with the composition kept. The divacancy has one vacancy of each element, and an antisite's vacancy is on the sites that the antisite has joined. Defects are dilute and in equilibrium, which a real film may be far from at 400 °C or less. All methods take their entropies from r²SCAN's classical harmonic vibrations, with any under 1.0 THz raised to that, and with an even thermal expansion to first order. Electrons' and spins' entropies are left out. A compound's formation energies are effective ones: the slope of the Arrhenius plot of a defect's number at 300 °C, at a fixed composition, which is about zero for the defect that holds an excess. An excess of either element is held in solution, though a real crystal may shed it as another phase. The temperatures stand for a working chip, an accelerated test and the hottest step in making its wiring, at zero pressure. The current's force isn't calculated here.", "by composition": {"stoichiometric": {"in the basal plane": {"each carrier's activation energy at its limiting saddle, eV": {"Si vacancy": {"r²SCAN": 2.49, "PBEsol": 2.62, "RPBE": 2.24}, "Ta vacancy": {"r²SCAN": 7.51, "PBEsol": 7.31, "RPBE": 6.75}, "Si antisite with a vacancy": {"r²SCAN": 9.98, "PBEsol": 9.97, "RPBE": 9.1}, "Ta antisite with a vacancy": {"r²SCAN": 6.44, "PBEsol": 6.22, "RPBE": 5.8}, "divacancy": {"r²SCAN": 6.92, "PBEsol": 6.95, "RPBE": 6.27}, "Si interstitial": {"r²SCAN": 4.66, "PBEsol": 4.68, "RPBE": 4.5}, "Ta interstitial": {"r²SCAN": 7.92, "PBEsol": 7.69, "RPBE": 7.36}}, "Si": {"set mainly, in r²SCAN at 300 °C, by the": "Si vacancy", "activation energy, eV": {"r²SCAN": 2.5, "PBEsol": 2.63, "RPBE": 2.24, "spread": "0.38 eV, or 15% of their mean size"}, "r²SCAN prefactor, cm²/s": 0.01, "r²SCAN activation volume, in atoms' volumes": 0.99, "log10 of D, in cm²/s": {"100 °C": {"r²SCAN": -35.6, "PBEsol": -37.3, "RPBE": -32.2, "spread": 5.1}, "300 °C": {"r²SCAN": -23.9, "PBEsol": -25.0, "RPBE": -21.6, "spread": 3.4}, "400 °C": {"r²SCAN": -20.6, "PBEsol": -21.5, "RPBE": -18.7, "spread": 2.8}}}, "Ta": {"set mainly, in r²SCAN at 300 °C, by the": "Ta antisite with a vacancy", "activation energy, eV": {"r²SCAN": 6.44, "PBEsol": 6.22, "RPBE": 5.8, "spread": "0.64 eV, or 10% of their mean size"}, "r²SCAN prefactor, cm²/s": 0.8, "r²SCAN activation volume, in atoms' volumes": 1.23, "log10 of D, in cm²/s": {"100 °C": {"r²SCAN": -87.1, "PBEsol": -84.2, "RPBE": -78.4, "spread": 8.7}, "300 °C": {"r²SCAN": -56.7, "PBEsol": -54.8, "RPBE": -51.1, "spread": 5.6}, "400 °C": {"r²SCAN": -48.3, "PBEsol": -46.7, "RPBE": -43.5, "spread": 4.8}}}, "whole formula units": {"set mainly, in r²SCAN at 300 °C, by the": "Ta antisite with a vacancy", "activation energy, eV": {"r²SCAN": 6.44, "PBEsol": 6.22, "RPBE": 5.8, "spread": "0.64 eV, or 10% of their mean size"}, "r²SCAN prefactor, cm²/s": 2.0, "r²SCAN activation volume, in atoms' volumes": 1.23, "log10 of D, in cm²/s": {"100 °C": {"r²SCAN": -86.6, "PBEsol": -83.7, "RPBE": -78.0, "spread": 8.6}, "300 °C": {"r²SCAN": -56.3, "PBEsol": -54.4, "RPBE": -50.6, "spread": 5.7}, "400 °C": {"r²SCAN": -47.9, "PBEsol": -46.2, "RPBE": -43.1, "spread": 4.8}}}}, "along c": {"each carrier's activation energy at its limiting saddle, eV": {"Si vacancy": {"r²SCAN": 2.91, "PBEsol": 2.97, "RPBE": 2.58}, "Ta vacancy": {"r²SCAN": 7.51, "PBEsol": 7.31, "RPBE": 6.75}, "Si antisite with a vacancy": {"r²SCAN": 9.6, "PBEsol": 9.59, "RPBE": 8.72}, "Ta antisite with a vacancy": {"r²SCAN": 5.63, "PBEsol": 5.58, "RPBE": 5.14}, "divacancy": {"r²SCAN": 6.92, "PBEsol": 6.95, "RPBE": 6.27}, "Si interstitial": {"r²SCAN": 4.66, "PBEsol": 4.68, "RPBE": 4.5}, "Ta interstitial": {"r²SCAN": 7.84, "PBEsol": 7.63, "RPBE": 7.36}}, "Si": {"set mainly, in r²SCAN at 300 °C, by the": "Si vacancy", "activation energy, eV": {"r²SCAN": 2.91, "PBEsol": 2.97, "RPBE": 2.58, "spread": "0.39 eV, or 14% of their mean size"}, "r²SCAN prefactor, cm²/s": 0.03, "r²SCAN activation volume, in atoms' volumes": 1.01, "log10 of D, in cm²/s": {"100 °C": {"r²SCAN": -40.8, "PBEsol": -41.6, "RPBE": -36.3, "spread": 5.3}, "300 °C": {"r²SCAN": -27.1, "PBEsol": -27.6, "RPBE": -24.2, "spread": 3.4}, "400 °C": {"r²SCAN": -23.3, "PBEsol": -23.7, "RPBE": -20.8, "spread": 2.9}}}, "Ta": {"set mainly, in r²SCAN at 300 °C, by the": "Ta antisite with a vacancy", "activation energy, eV": {"r²SCAN": 5.62, "PBEsol": 5.57, "RPBE": 5.13, "spread": "0.49 eV, or 9% of their mean size"}, "r²SCAN prefactor, cm²/s": 0.3, "r²SCAN activation volume, in atoms' volumes": 1.22, "log10 of D, in cm²/s": {"100 °C": {"r²SCAN": -76.4, "PBEsol": -75.8, "RPBE": -69.9, "spread": 6.5}, "300 °C": {"r²SCAN": -50.0, "PBEsol": -49.6, "RPBE": -45.7, "spread": 4.3}, "400 °C": {"r²SCAN": -42.6, "PBEsol": -42.3, "RPBE": -39.0, "spread": 3.6}}}, "whole formula units": {"set mainly, in r²SCAN at 300 °C, by the": "Ta antisite with a vacancy", "activation energy, eV": {"r²SCAN": 5.62, "PBEsol": 5.57, "RPBE": 5.13, "spread": "0.49 eV, or 9% of their mean size"}, "r²SCAN prefactor, cm²/s": 0.8, "r²SCAN activation volume, in atoms' volumes": 1.22, "log10 of D, in cm²/s": {"100 °C": {"r²SCAN": -76.0, "PBEsol": -75.3, "RPBE": -69.4, "spread": 6.6}, "300 °C": {"r²SCAN": -49.5, "PBEsol": -49.1, "RPBE": -45.2, "spread": 4.3}, "400 °C": {"r²SCAN": -42.1, "PBEsol": -41.8, "RPBE": -38.5, "spread": 3.6}}}}}, "0.2 at.% more Si": {"in the basal plane": {"each carrier's activation energy at its limiting saddle, eV": {"Si vacancy": {"r²SCAN": 3.49, "PBEsol": 3.63, "RPBE": 3.13}, "Ta vacancy": {"r²SCAN": 5.51, "PBEsol": 5.28, "RPBE": 4.98}, "Si antisite with a vacancy": {"r²SCAN": 4.98, "PBEsol": 4.91, "RPBE": 4.67}, "Ta antisite with a vacancy": {"r²SCAN": 10.45, "PBEsol": 10.27, "RPBE": 9.35}, "divacancy": {"r²SCAN": 5.92, "PBEsol": 5.93, "RPBE": 5.39}, "Si interstitial": {"r²SCAN": 3.66, "PBEsol": 3.67, "RPBE": 3.61}, "Ta interstitial": {"r²SCAN": 9.92, "PBEsol": 9.72, "RPBE": 9.13}}, "Si": {"set mainly, in r²SCAN at 300 °C, by the": "Si vacancy", "activation energy, eV": {"r²SCAN": 3.5, "PBEsol": 3.64, "RPBE": 3.13, "spread": "0.51 eV, or 15% of their mean size"}, "r²SCAN prefactor, cm²/s": 0.3, "r²SCAN activation volume, in atoms' volumes": 1.39, "log10 of D, in cm²/s": {"100 °C": {"r²SCAN": -47.8, "PBEsol": -49.7, "RPBE": -42.8, "spread": 6.9}, "300 °C": {"r²SCAN": -31.3, "PBEsol": -32.5, "RPBE": -28.1, "spread": 4.4}, "400 °C": {"r²SCAN": -26.7, "PBEsol": -27.8, "RPBE": -24.0, "spread": 3.8}}}, "Ta": {"set mainly, in r²SCAN at 300 °C, by the": "Si antisite with a vacancy", "activation energy, eV": {"r²SCAN": 4.98, "PBEsol": 4.95, "RPBE": 4.76, "spread": "0.22 eV, or 4% of their mean size"}, "r²SCAN prefactor, cm²/s": 7e-05, "r²SCAN activation volume, in atoms' volumes": -0.12, "log10 of D, in cm²/s": {"100 °C": {"r²SCAN": -71.4, "PBEsol": -70.2, "RPBE": -67.2, "spread": 4.2}, "300 °C": {"r²SCAN": -48.0, "PBEsol": -46.9, "RPBE": -45.0, "spread": 3.0}, "400 °C": {"r²SCAN": -41.4, "PBEsol": -40.4, "RPBE": -38.8, "spread": 2.6}}}, "whole formula units": {"set mainly, in r²SCAN at 300 °C, by the": "Si antisite with a vacancy", "activation energy, eV": {"r²SCAN": 4.98, "PBEsol": 4.95, "RPBE": 4.76, "spread": "0.22 eV, or 4% of their mean size"}, "r²SCAN prefactor, cm²/s": 0.0002, "r²SCAN activation volume, in atoms' volumes": -0.12, "log10 of D, in cm²/s": {"100 °C": {"r²SCAN": -70.9, "PBEsol": -69.8, "RPBE": -66.7, "spread": 4.2}, "300 °C": {"r²SCAN": -47.5, "PBEsol": -46.4, "RPBE": -44.6, "spread": 2.9}, "400 °C": {"r²SCAN": -41.0, "PBEsol": -39.9, "RPBE": -38.3, "spread": 2.7}}}}, "along c": {"each carrier's activation energy at its limiting saddle, eV": {"Si vacancy": {"r²SCAN": 3.91, "PBEsol": 3.98, "RPBE": 3.47}, "Ta vacancy": {"r²SCAN": 5.51, "PBEsol": 5.28, "RPBE": 4.98}, "Si antisite with a vacancy": {"r²SCAN": 4.59, "PBEsol": 4.52, "RPBE": 4.29}, "Ta antisite with a vacancy": {"r²SCAN": 9.64, "PBEsol": 9.63, "RPBE": 8.69}, "divacancy": {"r²SCAN": 5.92, "PBEsol": 5.93, "RPBE": 5.39}, "Si interstitial": {"r²SCAN": 3.66, "PBEsol": 3.67, "RPBE": 3.61}, "Ta interstitial": {"r²SCAN": 9.84, "PBEsol": 9.65, "RPBE": 9.13}}, "Si": {"set mainly, in r²SCAN at 300 °C, by the": "Si interstitial", "activation energy, eV": {"r²SCAN": 3.68, "PBEsol": 3.68, "RPBE": 3.47, "spread": "0.21 eV, or 6% of their mean size"}, "r²SCAN prefactor, cm²/s": 0.1, "r²SCAN activation volume, in atoms' volumes": -0.12, "log10 of D, in cm²/s": {"100 °C": {"r²SCAN": -50.5, "PBEsol": -50.7, "RPBE": -46.9, "spread": 3.8}, "300 °C": {"r²SCAN": -33.2, "PBEsol": -33.3, "RPBE": -30.6, "spread": 2.7}, "400 °C": {"r²SCAN": -28.4, "PBEsol": -28.5, "RPBE": -26.1, "spread": 2.4}}}, "Ta": {"set mainly, in r²SCAN at 300 °C, by the": "Si antisite with a vacancy", "activation energy, eV": {"r²SCAN": 4.59, "PBEsol": 4.52, "RPBE": 4.28, "spread": "0.30 eV, or 7% of their mean size"}, "r²SCAN prefactor, cm²/s": 7e-05, "r²SCAN activation volume, in atoms' volumes": -0.11, "log10 of D, in cm²/s": {"100 °C": {"r²SCAN": -66.1, "PBEsol": -64.9, "RPBE": -62.0, "spread": 4.1}, "300 °C": {"r²SCAN": -44.5, "PBEsol": -43.4, "RPBE": -41.8, "spread": 2.7}, "400 °C": {"r²SCAN": -38.5, "PBEsol": -37.6, "RPBE": -36.2, "spread": 2.3}}}, "whole formula units": {"set mainly, in r²SCAN at 300 °C, by the": "Si antisite with a vacancy", "activation energy, eV": {"r²SCAN": 4.59, "PBEsol": 4.52, "RPBE": 4.28, "spread": "0.30 eV, or 7% of their mean size"}, "r²SCAN prefactor, cm²/s": 0.0002, "r²SCAN activation volume, in atoms' volumes": -0.11, "log10 of D, in cm²/s": {"100 °C": {"r²SCAN": -65.6, "PBEsol": -64.4, "RPBE": -61.5, "spread": 4.1}, "300 °C": {"r²SCAN": -44.0, "PBEsol": -43.0, "RPBE": -41.3, "spread": 2.7}, "400 °C": {"r²SCAN": -38.0, "PBEsol": -37.1, "RPBE": -35.7, "spread": 2.3}}}}}, "0.2 at.% more Ta": {"in the basal plane": {"each carrier's activation energy at its limiting saddle, eV": {"Si vacancy": {"r²SCAN": 1.5, "PBEsol": 1.63, "RPBE": 1.35}, "Ta vacancy": {"r²SCAN": 9.49, "PBEsol": 9.28, "RPBE": 8.54}, "Si antisite with a vacancy": {"r²SCAN": 14.93, "PBEsol": 14.89, "RPBE": 13.56}, "Ta antisite with a vacancy": {"r²SCAN": 2.49, "PBEsol": 2.29, "RPBE": 2.24}, "divacancy": {"r²SCAN": 7.9, "PBEsol": 7.93, "RPBE": 7.16}, "Si interstitial": {"r²SCAN": 5.65, "PBEsol": 5.67, "RPBE": 5.39}, "Ta interstitial": {"r²SCAN": 5.94, "PBEsol": 5.72, "RPBE": 5.57}}, "Si": {"set mainly, in r²SCAN at 300 °C, by the": "Si vacancy", "activation energy, eV": {"r²SCAN": 1.51, "PBEsol": 1.64, "RPBE": 1.35, "spread": "0.29 eV, or 19% of their mean size"}, "r²SCAN prefactor, cm²/s": 0.001, "r²SCAN activation volume, in atoms' volumes": 0.74, "log10 of D, in cm²/s": {"100 °C": {"r²SCAN": -23.3, "PBEsol": -25.1, "RPBE": -21.2, "spread": 3.9}, "300 °C": {"r²SCAN": -16.2, "PBEsol": -17.4, "RPBE": -14.8, "spread": 2.6}, "400 °C": {"r²SCAN": -14.2, "PBEsol": -15.2, "RPBE": -13.1, "spread": 2.1}}}, "Ta": {"set mainly, in r²SCAN at 300 °C, by the": "Ta antisite with a vacancy", "activation energy, eV": {"r²SCAN": 2.49, "PBEsol": 2.29, "RPBE": 2.23, "spread": "0.25 eV, or 11% of their mean size"}, "r²SCAN prefactor, cm²/s": 6e-05, "r²SCAN activation volume, in atoms' volumes": 0.24, "log10 of D, in cm²/s": {"100 °C": {"r²SCAN": -37.8, "PBEsol": -35.4, "RPBE": -34.4, "spread": 3.4}, "300 °C": {"r²SCAN": -26.1, "PBEsol": -24.5, "RPBE": -23.9, "spread": 2.2}, "400 °C": {"r²SCAN": -22.8, "PBEsol": -21.6, "RPBE": -21.0, "spread": 1.8}}}, "whole formula units": {"set mainly, in r²SCAN at 300 °C, by the": "Ta antisite with a vacancy", "activation energy, eV": {"r²SCAN": 2.49, "PBEsol": 2.29, "RPBE": 2.23, "spread": "0.25 eV, or 11% of their mean size"}, "r²SCAN prefactor, cm²/s": 0.0002, "r²SCAN activation volume, in atoms' volumes": 0.24, "log10 of D, in cm²/s": {"100 °C": {"r²SCAN": -37.3, "PBEsol": -34.9, "RPBE": -33.9, "spread": 3.4}, "300 °C": {"r²SCAN": -25.6, "PBEsol": -24.1, "RPBE": -23.4, "spread": 2.2}, "400 °C": {"r²SCAN": -22.4, "PBEsol": -21.1, "RPBE": -20.5, "spread": 1.9}}}}, "along c": {"each carrier's activation energy at its limiting saddle, eV": {"Si vacancy": {"r²SCAN": 1.92, "PBEsol": 1.99, "RPBE": 1.69}, "Ta vacancy": {"r²SCAN": 9.49, "PBEsol": 9.28, "RPBE": 8.54}, "Si antisite with a vacancy": {"r²SCAN": 14.54, "PBEsol": 14.51, "RPBE": 13.18}, "Ta antisite with a vacancy": {"r²SCAN": 1.68, "PBEsol": 1.65, "RPBE": 1.58}, "divacancy": {"r²SCAN": 7.9, "PBEsol": 7.93, "RPBE": 7.16}, "Si interstitial": {"r²SCAN": 5.65, "PBEsol": 5.67, "RPBE": 5.39}, "Ta interstitial": {"r²SCAN": 5.86, "PBEsol": 5.66, "RPBE": 5.57}}, "Si": {"set mainly, in r²SCAN at 300 °C, by the": "Ta antisite with a vacancy", "activation energy, eV": {"r²SCAN": 1.74, "PBEsol": 1.66, "RPBE": 1.67, "spread": "0.07 eV, or 4% of their mean size"}, "r²SCAN prefactor, cm²/s": 0.0003, "r²SCAN activation volume, in atoms' volumes": 0.38, "log10 of D, in cm²/s": {"100 °C": {"r²SCAN": -26.8, "PBEsol": -26.8, "RPBE": -25.1, "spread": 1.7}, "300 °C": {"r²SCAN": -18.8, "PBEsol": -18.9, "RPBE": -17.3, "spread": 1.6}, "400 °C": {"r²SCAN": -16.6, "PBEsol": -16.8, "RPBE": -15.1, "spread": 1.7}}}, "Ta": {"set mainly, in r²SCAN at 300 °C, by the": "Ta antisite with a vacancy", "activation energy, eV": {"r²SCAN": 1.66, "PBEsol": 1.63, "RPBE": 1.56, "spread": "0.10 eV, or 6% of their mean size"}, "r²SCAN prefactor, cm²/s": 2e-05, "r²SCAN activation volume, in atoms' volumes": 0.24, "log10 of D, in cm²/s": {"100 °C": {"r²SCAN": -27.2, "PBEsol": -27.1, "RPBE": -25.8, "spread": 1.4}, "300 °C": {"r²SCAN": -19.3, "PBEsol": -19.3, "RPBE": -18.4, "spread": 0.9}, "400 °C": {"r²SCAN": -17.1, "PBEsol": -17.2, "RPBE": -16.4, "spread": 0.8}}}, "whole formula units": {"set mainly, in r²SCAN at 300 °C, by the": "Si vacancy", "activation energy, eV": {"r²SCAN": 1.9, "PBEsol": 1.98, "RPBE": 1.61, "spread": "0.37 eV, or 20% of their mean size"}, "r²SCAN prefactor, cm²/s": 0.0007, "r²SCAN activation volume, in atoms' volumes": 0.72, "log10 of D, in cm²/s": {"100 °C": {"r²SCAN": -28.9, "PBEsol": -29.8, "RPBE": -25.9, "spread": 3.9}, "300 °C": {"r²SCAN": -19.9, "PBEsol": -20.5, "RPBE": -18.2, "spread": 2.3}, "400 °C": {"r²SCAN": -17.4, "PBEsol": -17.9, "RPBE": -16.1, "spread": 1.8}}}}}}, "for reference, copper, calculated alike": {"set mainly, in r²SCAN at 300 °C, by the": "Cu vacancy", "activation energy, eV": {"r²SCAN": 1.96, "PBEsol": 2.07, "RPBE": 1.68, "spread": "0.39 eV, or 20% of their mean size"}, "r²SCAN prefactor, cm²/s": 0.05, "r²SCAN activation volume, in atoms' volumes": 0.83, "log10 of D, in cm²/s": {"100 °C": {"r²SCAN": -27.8, "PBEsol": -29.3, "RPBE": -24.1, "spread": 5.2}, "300 °C": {"r²SCAN": -18.6, "PBEsol": -19.5, "RPBE": -16.1, "spread": 3.4}, "400 °C": {"r²SCAN": -16.0, "PBEsol": -16.8, "RPBE": -13.9, "spread": 2.9}}}, "doubts": ["Some of these results are doubtful; see the notes after them."], "notes_on_the_results": {"doubts": ["For the Si antisite with a vacancy: The potential's search left paths untried or unsettled that might be lower.", "For the divacancy: The potential's search left paths untried or unsettled that might be lower.", "For the Ta interstitial: The potential's search left paths untried or unsettled that might be lower."]}}